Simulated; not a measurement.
{"formula": "Mg5MoRh6", "space_group": "Immm", "property": "orbital make-up of the electronic states", "method": {"name": "r²SCAN, with Löwdin's projections of the states", "program": "our DFT code", "known_error": "In our tests on 61 crystals, our DFT code and VASP agreed within 0.05 eV on a centre and 1 point on a share nine times in ten, but another choice of orbitals often changes a share by 10 to 60% of itself, and typically moves a centre by 0.1 eV, or by 0.3 for an early metal's d and 0.7 for a metal's p."}, "notes": ["Our DFT code projects the states on free atoms' orbitals, made orthogonal by Löwdin's method, and our own script averages over energy, so counts and shares are approximate.", "A shell's centre is the mean energy of the middle 80% of its filled states, over all its element's atoms, and its marks are the means around their 10% and 90% points. Its count includes its share of the bonds, so a formally empty shell has one too.", "Energies are from the Fermi level, and states are counted down to −12 eV, or −17 for Mo 4d. A shell may have gaps between its marks, so its centre is a mean and needn't be a level. Weight in a distant band can pull a mark far out, and the centre too.", "Densities of states are of both spins, and are converged to about 5%, except beside narrow peaks and in dips. Those at the Fermi level are averaged over about 0.1 eV, so beside a steep edge they take in its tail.", "The rest of the states lies in shells that aren't named, such as most elements' outer s, or in no orbital, as between the atoms. Most metals' empty p shells aren't projected on, so their neighbours' counts and shares take in part of that weight."], "values": {"filled_shells": {"Mo 4d": {"electrons_per_atom": 5.0, "centre_eV": -3.62, "lower_mark_eV": -4.9, "upper_mark_eV": -1.0}, "Rh 4d": {"electrons_per_atom": 8.7, "centre_eV": -2.39, "lower_mark_eV": -4.2, "upper_mark_eV": -1.0}}, "states_at_the_fermi_level_per_eV_per_atom": 0.37, "mean_states_per_eV_per_atom_in_ranges_from_the_fermi_level": {"−1.5 to 0 eV": 0.91, "−0.3 to 0 eV": 0.43, "0 to 0.3 eV": 0.32, "0 to 1.5 eV": 0.54}, "shares_at_the_fermi_level_percent": {"Rh 4d": 59, "Mo 4d": 13, "the rest": 28}, "states_at_the_fermi_level_per_eV_per_atom_of_its_element": {"Mo 4d": 0.59, "Rh 4d": 0.43}}, "structure": {"cell": {"a": 4.379, "b": 6.189, "c": 13.061}, "sites": [["Mg", "2a", 0, 0, 0], ["Mg", "4i", 0, 0, 0.3286], ["Mg", "4j", 0.5, 0, 0.1666], ["Mo", "2d", 0.5, 0, 0.5], ["Rh", "4h", 0, 0.239, 0.5], ["Rh", "8l", 0, 0.257, 0.1607]], "relaxed_in": "r²SCAN", "starting_structure": "a guess, made by putting other elements into another crystal's structure, and relaxing or resizing it with learned potentials"}, "ground_state": {"method": "r²SCAN", "program": "our DFT code", "energy_above_hull_meV_per_atom": 0, "magnetic_order": "none"}, "notes_on_the_results": {"notes": ["Within 1.5 eV of the Fermi level the density of states, per eV and atom and averaged over about 0.1 eV, is highest (1.79) at the lower end of that range. Within 1.5 eV of the Fermi level it is lowest (0.27) at +0.45 eV."]}, "run_times": {"this_property": ["Our DFT code, r²SCAN single point with density of states (12 atoms, 9×9×9 k-mesh, 16×16×16 k-mesh for the density of states): 51 s on 16 vCPUs (AMD EPYC)."]}}